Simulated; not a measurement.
{"series": "Paramagnetic pairs with Al on a site of Ga in β-Ga₂O₃, at the charge +1", "what_changes": "its partner (a small v is a vacancy)", "about": "These values are gathered from the members' own records, and the series may have further members that aren't given here. A pair of members is compared in the methods that have both. The methods disagree on it if two put it in opposite orders, each by more than any stated margin, and it's otherwise too close to tell if one is within that margin. Signs are counted likewise. A percentage is null where the mean size is within the margin. Agreement between methods doesn't show that they're right.", "quantities": [{"quantity": "the principal hyperfine coupling of ⁶⁹Ga, for the shell and along the axis where it's largest in HSE06, in MHz", "methods_and_checks": ["These are calculated by DFT in VASP, in HSE06, a dielectric-dependent PBE0, r²SCAN and PBEsol, all at HSE06's static structure, with no spin–orbit coupling. Even in the hybrids, a small isotropic part can be off by tens of per cent or more for that reason, as each record's tests on radicals show. Each cell has one k-point. For the same spin density a coupling goes as 1/S. Against measured couplings, HSE06's median error in size was 7% for nuclei other than transition-metal guests' own, which passed our check, and 39% for those, which missed it: d³ and d⁵ ions were too small, and the d⁷ and d⁸ ions of Co, Ni and Cu too large."], "members": [{"member": "Be_Ga, S = 1", "note": "on site 1 of Ga's 2 kinds (4 O at a mean 1.84 Å in the crystal) and site 2 of Ga's 2 kinds (6 O at a mean 2.00 Å in the crystal)", "HSE06": -34.1, "DD-PBE0": -34.0, "r²SCAN": -35.0, "PBEsol": -30.2}, {"member": "Ca_Ga, S = 1", "note": "on site 2 of Ga's 2 kinds (6 O at a mean 2.00 Å in the crystal) and site 2 of Ga's 2 kinds (6 O at a mean 2.00 Å in the crystal)", "HSE06": -39.5, "DD-PBE0": -39.2, "r²SCAN": -40.1, "PBEsol": -30.9}, {"member": "Fe_Ga, S = 2", "note": "on site 2 of Ga's 2 kinds (6 O at a mean 2.00 Å in the crystal) and site 2 of Ga's 2 kinds (6 O at a mean 2.00 Å in the crystal); another state is close", "HSE06": 9.48, "DD-PBE0": 9.48, "r²SCAN": 9.53, "PBEsol": 9.87}, {"member": "Li_Ga, S = 3/2", "note": "on site 1 of Ga's 2 kinds (4 O at a mean 1.84 Å in the crystal) and site 2 of Ga's 2 kinds (6 O at a mean 2.00 Å in the crystal); another state is close", "HSE06": -26.8, "DD-PBE0": -26.7, "r²SCAN": -27.6, "PBEsol": -25.0}, {"member": "Mg_Ga, S = 1", "note": "on site 2 of Ga's 2 kinds (6 O at a mean 2.00 Å in the crystal) and site 2 of Ga's 2 kinds (6 O at a mean 2.00 Å in the crystal)", "HSE06": -40.8, "DD-PBE0": -40.4, "r²SCAN": -41.9, "PBEsol": -33.2}, {"member": "O_i, S = 1/2", "note": "on site 2 of Ga's 2 kinds (6 O at a mean 2.00 Å in the crystal)", "HSE06": -20.0, "DD-PBE0": -19.8, "r²SCAN": -25.7, "PBEsol": -24.1}, {"member": "Zn_Ga, S = 1", "note": "on site 1 of Ga's 2 kinds (4 O at a mean 1.84 Å in the crystal) and site 2 of Ga's 2 kinds (6 O at a mean 2.00 Å in the crystal)", "HSE06": -32.4, "DD-PBE0": -32.4, "r²SCAN": -33.1, "PBEsol": -27.7}], "agreement": {"margin": 1.0, "all methods": {"on_each_member's_sign": {"agree": 7, "disagree": 0}, "on_each_pair's_order": {"agree": 19, "disagree": 0, "too_close_to_tell": 2}}, "DD-PBE0 against HSE06": {"on_each_member's_sign": {"agree": 7, "disagree": 0}, "on_each_pair's_order": {"agree": 21, "disagree": 0}, "mean_difference": 0.157, "mean_absolute_difference_as_percent_of_the_mean_size": 0.5, "mean_absolute_difference_in_changes_between_members_as_percent_of_their_mean_size": 1.0}, "r²SCAN against HSE06": {"on_each_member's_sign": {"agree": 7, "disagree": 0}, "on_each_pair's_order": {"agree": 21, "disagree": 0}, "mean_difference": -1.39, "mean_absolute_difference_as_percent_of_the_mean_size": 4.9, "mean_absolute_difference_in_changes_between_members_as_percent_of_their_mean_size": 9.4}, "PBEsol against HSE06": {"on_each_member's_sign": {"agree": 7, "disagree": 0}, "on_each_pair's_order": {"agree": 19, "disagree": 0, "too_close_to_tell": 2}, "mean_difference": 3.27, "mean_absolute_difference_as_percent_of_the_mean_size": 15.3, "mean_absolute_difference_in_changes_between_members_as_percent_of_their_mean_size": 28.1}}}, {"quantity": "the principal hyperfine coupling of ¹⁷O, for the shell and along the axis where it's largest in HSE06, in MHz", "methods_and_checks": ["These are calculated by DFT in VASP, in HSE06, a dielectric-dependent PBE0, r²SCAN and PBEsol, all at HSE06's static structure, with no spin–orbit coupling. Even in the hybrids, a small isotropic part can be off by tens of per cent or more for that reason, as each record's tests on radicals show. Each cell has one k-point. For the same spin density a coupling goes as 1/S. Against measured couplings, HSE06's median error in size was 7% for nuclei other than transition-metal guests' own, which passed our check, and 39% for those, which missed it: d³ and d⁵ ions were too small, and the d⁷ and d⁸ ions of Co, Ni and Cu too large."], "members": [{"member": "Be_Ga, S = 1", "note": "on site 1 of Ga's 2 kinds (4 O at a mean 1.84 Å in the crystal) and site 2 of Ga's 2 kinds (6 O at a mean 2.00 Å in the crystal)", "HSE06": -160.0, "DD-PBE0": -161.0, "r²SCAN": -174.0, "PBEsol": -104.0}, {"member": "Ca_Ga, S = 1", "note": "on site 2 of Ga's 2 kinds (6 O at a mean 2.00 Å in the crystal) and site 2 of Ga's 2 kinds (6 O at a mean 2.00 Å in the crystal)", "HSE06": -154.0, "DD-PBE0": -156.0, "r²SCAN": -154.0, "PBEsol": -91.2}, {"member": "Fe_Ga, S = 2", "note": "on site 2 of Ga's 2 kinds (6 O at a mean 2.00 Å in the crystal) and site 2 of Ga's 2 kinds (6 O at a mean 2.00 Å in the crystal); another state is close", "HSE06": -29.1, "DD-PBE0": -29.2, "r²SCAN": -31.5, "PBEsol": -26.1}, {"member": "Li_Ga, S = 3/2", "note": "on site 1 of Ga's 2 kinds (4 O at a mean 1.84 Å in the crystal) and site 2 of Ga's 2 kinds (6 O at a mean 2.00 Å in the crystal); another state is close", "HSE06": -105.0, "DD-PBE0": -106.0, "r²SCAN": -118.0, "PBEsol": -75.6}, {"member": "Mg_Ga, S = 1", "note": "on site 2 of Ga's 2 kinds (6 O at a mean 2.00 Å in the crystal) and site 2 of Ga's 2 kinds (6 O at a mean 2.00 Å in the crystal)", "HSE06": -156.0, "DD-PBE0": -158.0, "r²SCAN": -160.0, "PBEsol": -93.5}, {"member": "O_i, S = 1/2", "note": "on site 2 of Ga's 2 kinds (6 O at a mean 2.00 Å in the crystal)", "HSE06": -234.0, "DD-PBE0": -236.0, "r²SCAN": -247.0, "PBEsol": -182.0}, {"member": "Zn_Ga, S = 1", "note": "on site 1 of Ga's 2 kinds (4 O at a mean 1.84 Å in the crystal) and site 2 of Ga's 2 kinds (6 O at a mean 2.00 Å in the crystal)", "HSE06": -145.0, "DD-PBE0": -148.0, "r²SCAN": -146.0, "PBEsol": -98.4}], "agreement": {"margin": 1.0, "all methods": {"on_each_member's_sign": {"agree": 7, "disagree": 0}, "on_each_pair's_order": {"agree": 19, "disagree": 2}}, "DD-PBE0 against HSE06": {"on_each_member's_sign": {"agree": 7, "disagree": 0}, "on_each_pair's_order": {"agree": 21, "disagree": 0}, "mean_difference": -1.59, "mean_absolute_difference_as_percent_of_the_mean_size": 1.1, "mean_absolute_difference_in_changes_between_members_as_percent_of_their_mean_size": 1.6}, "r²SCAN against HSE06": {"on_each_member's_sign": {"agree": 7, "disagree": 0}, "on_each_pair's_order": {"agree": 21, "disagree": 0}, "mean_difference": -6.77, "mean_absolute_difference_as_percent_of_the_mean_size": 4.8, "mean_absolute_difference_in_changes_between_members_as_percent_of_their_mean_size": 10.4}, "PBEsol against HSE06": {"on_each_member's_sign": {"agree": 7, "disagree": 0}, "on_each_pair's_order": {"agree": 19, "disagree": 2}, "mean_difference": 44.6, "mean_absolute_difference_as_percent_of_the_mean_size": 31.8, "mean_absolute_difference_in_changes_between_members_as_percent_of_their_mean_size": 34.7}}}]}